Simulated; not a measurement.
{"material": "P2₁3 ZrOS(110) on Fd-3m ZnGa₂O₄(110)", "family": "junctions of semiconductors and insulators", "design": {"substrate": "ZnGa2O4", "film": "ZrOS", "fit": 1}, "method": "One abrupt interface between two stoichiometric slabs in vacuum, at 0 K, with the film strained to the substrate. Indices are on the axes of each space group's standard setting. Each crystal was relaxed beforehand in r²SCAN+rVV10 in VASP. The learned potential PET-MAD ranked its faces and endings, and with D3 chose the arrangement, and but for magnetic metals and some other magnets set the film's thinning and inner displacements and each slab's far face, which DFT holds as they are. r²SCAN+rVV10 in our DFT code (PAW, 480 eV, dipole correction) relaxed up to 6 Å on each side of the interface, and the same atoms of each slab alone, for up to three pairs of endings. The values are those of the pair with the highest work of separation less the cost of its two cuts, which is the potential's less what the bare slabs gain in DFT. Band edges are those of the unstrained bulk crystals in HSE06, plus any spin–orbit shift from r²SCAN in VASP, lined up by the atoms' potentials in each slab's middle, and followed to the interface along any field there.", "check_against_measurements": {"summary": "The valence offsets were compared with published measurements on 103 pairs, whatever face was measured, and the conduction offsets on 40, many of them derived from measured gaps. They were 0.91 and 0.93 eV off (root mean square). Half of the valence offsets were within 0.38 eV, but 19 missed by over 1 eV, and the worst by 3.9 eV. Sorted afterwards, those with a face that is said to be made neutral by a partly filled plane, or with a warning of a field, did no better than predicting no change, and those with a gap of over 6 eV were about 1.2 eV off. The work and the dipole are unchecked. About a fifth of the library was added after this comparison: most of its magnets, ordered alloys and semimetals, every crystal of over 24 atoms, and those with Pr, Nd or a noble gas.", "properties": {"valence offset": {"bar": "missed, with a mean error in a change of 0.92 eV, against a bar of 0.35 and 1.76 for predicting no change", "least_change_taken_as_resolved": "0.95 eV"}, "conduction offset": {"bar": "missed, with a mean error in a change of 0.70 eV, against a bar of 0.35 and 1.42 for predicting no change", "least_change_taken_as_resolved": "0.95 eV"}}}, "known_limit": "Our DFT code often warns that a k-mesh, which is shifted off Γ, lacks the crystal's symmetry. For 107 bulk crystals with that warning, the HSE06 gaps were within 0.1 eV of VASP's. Its effect on the slabs is untested.", "warnings": ["Nothing tests how far the two crystals would react in time, or whether this interface could be grown. Other faces, endings or oxygen contents can give very different values."], "caution": "Some of these results are doubtful; see the notes after them.", "substrate": {"formula": "ZnGa2O4", "space_group": "Fd-3m", "lattice_lengths_A": [8.322, 8.322, 8.322], "face": "(110)", "cells_in_the_ending": 1, "outer_planes_before_relaxing": "GaO₂, Zn₂Ga₂O₄ at 1.6 Å, Ga₂O₄ at 3.1 Å (the cut goes through a plane of Ga₂O₄, and leaves it partly filled, with GaO₂)", "on_the_relaxed_bare_face": "each element's outermost atom lies at a depth of 0.0 Å for O, 0.4 Å for Ga and 1.4 Å for Zn", "hse06_gap_eV": 4.42, "r2scan_rvv10_gap_without_spin_orbit_coupling_eV": 3.2, "spin_orbit_coupling_included": true, "bare_ionisation_energy_eV": 8.62, "bare_electron_affinity_eV": 4.2}, "film": {"formula": "ZrOS", "space_group": "P2_13", "lattice_lengths_A": [5.708, 5.708, 5.708], "face": "(110)", "cells_in_the_ending": 1, "outer_planes_before_relaxing": "S, ZrOS at 0.7 Å, ZrO at 1.3 Å, ZrO at 2.0 Å", "on_the_relaxed_bare_face": "each element's outermost atom lies at a depth of 0.0 Å for S, 0.7 Å for O and 1.0 Å for Zr", "note": "The lattice lengths are the unstrained crystal's, and the bare levels the strained film's.", "hse06_gap_eV": 3.48, "r2scan_rvv10_gap_without_spin_orbit_coupling_eV": 2.82, "spin_orbit_coupling_included": true, "bare_ionisation_energy_eV": 7.06, "bare_electron_affinity_eV": 3.58}, "fit": "1 cell of ZrOS(110) on 1 of ZnGa₂O₄(110), with [001] along [1-10], in 49.0 Å² and 158 atoms; the film is strained by +3.1% and +3.1% in the plane and −2.7% along its normal", "values": {"valence_offset_eV": 1.72, "conduction_offset_eV": 0.78, "work_of_separation_J_per_m2": 1.86, "shortest_distance_across_A": 1.89, "interface_dipole_eV": 0.17, "alignment": "staggered (type II), with the lower conduction edge in ZnGa₂O₄ and the higher valence edge in ZrOS"}, "standard_errors": {}, "definitions": {"valence_offset_eV": "The film's valence edge less the substrate's.", "conduction_offset_eV": "The film's conduction edge less the substrate's.", "work_of_separation_J_per_m2": "The energy to part the interface into two relaxed slabs, with the film still strained.", "shortest_distance_across_A": "The shortest distance between an atom of the substrate and one of the film.", "interface_dipole_eV": "How far joining raises the film's levels against the substrate's, from where a common vacuum level puts them."}, "search": ["the learned potential PET-MAD, with D3's dispersion, relaxed 32 placings, and has a work of separation of 1.85 J/m² for this one", "ZnGa₂O₄ ends, before relaxing and in one cell of its face, in GaO₂, Zn₂Ga₂O₄ at 1.6 Å, Ga₂O₄ at 3.1 Å (the cut goes through a plane of Ga₂O₄, and leaves it partly filled, with GaO₂)", "ZrOS ends, before relaxing and in one cell of its face, in S, ZrOS at 0.7 Å, ZrO at 1.3 Å, ZrO at 2.0 Å", "ZrOS is chiral, and the search may have laid it in either hand"], "other_endings": [], "bonding": "shortest distance across 1.89 Å (O–Ga, the film's atom first); contacts within 1.17 times their covalent radii and 0.7 Å of both atoms' shortest: O–Ga 2.0 per nm² at 1.89 Å, Zr–O 4.1 per nm² at 2.05–2.14 Å, S–Zn 2.0 per nm² at 2.37 Å, S–Ga 2.0 per nm² at 2.52 Å", "structure": {"cell_A": [[5.885, 0.0, 0.0], [0.0, 8.322, 0.0], [0.0, 0.0, 53.76]], "symbols": "O Ga O Zn Zn Ga Ga O O O O O O Ga Ga O O Zn Zn Ga Ga O O O O O O Ga Ga O O Zn Zn Ga Ga O O O O O O Ga Ga O O Zn Zn Ga Ga O O O O O O Ga Ga O O Zn Zn Ga Ga O O O O O O Ga Ga O O Zn Zn Ga Ga O O O O O O Ga Ga O O Zn Zn Ga Ga O O O O O Ga O S Zr O S Zr O O Zr Zr O S S S Zr O S Zr O O Zr Zr O S S S Zr O S Zr O O Zr Zr O S S S Zr O S Zr O O Zr Zr O S S S Zr O S Zr O O Zr Zr O S S", "substrate_atoms": 98, "positions_from_the_learned_potential_A": [[2.95, 4.87, 6.65], [2.95, 3.18, 7.07], [2.94, 1.29, 7.03], [2.94, 6.18, 8.04], [5.88, 3.94, 8.65], [1.6, 0.92, 8.43], [4.28, 0.91, 8.43], [4.34, 2.92, 8.4], [4.46, 7.41, 8.35], [1.55, 2.93, 8.4], [1.43, 7.41, 8.35], [2.94, 1.16, 9.8], [0.0, 0.96, 9.54], [0.0, 7.22, 9.61], [2.94, 3.12, 9.88], [2.94, 5.07, 9.91], [0.0, 5.3, 9.92], [5.88, 2.03, 11.25], [2.94, 8.23, 11.32], [4.4, 5.24, 11.26], [1.49, 5.24, 11.26], [1.31, 7.18, 11.25], [1.58, 3.22, 11.28], [4.57, 7.18, 11.25], [4.31, 3.22, 11.28], [0.0, 5.3, 12.59], [2.94, 5.11, 12.59], [2.94, 3.12, 12.73], [0.0, 7.28, 12.73], [0.0, 0.95, 12.86], [2.94, 1.14, 12.86], [2.94, 6.24, 14.2], [0.0, 4.16, 14.2], [1.47, 1.04, 14.2], [4.41, 1.04, 14.2], [4.28, 3.03, 14.2], [4.55, 7.38, 14.2], [1.61, 3.03, 14.2], [1.34, 7.38, 14.2], [2.94, 1.14, 15.54], [0.0, 0.95, 15.54], [0.0, 7.28, 15.67], [2.94, 3.12, 15.67], [2.94, 5.11, 15.8], [0.0, 5.3, 15.8], [0.0, 2.08, 17.14], [2.94, 0.0, 17.14], [4.41, 5.2, 17.14], [1.47, 5.2, 17.14], [1.34, 7.19, 17.14], [1.61, 3.22, 17.14], [4.55, 7.19, 17.14], [4.28, 3.22, 17.14], [0.0, 5.3, 18.48], [2.94, 5.11, 18.48], [2.94, 3.12, 18.61], [0.0, 7.28, 18.61], [0.0, 0.95, 18.75], [2.94, 1.14, 18.75], [2.94, 6.24, 20.08], [0.0, 4.16, 20.08], [1.47, 1.04, 20.08], [4.41, 1.04, 20.08], [4.28, 3.03, 20.08], [4.55, 7.38, 20.08], [1.61, 3.03, 20.08], [1.34, 7.38, 20.08], [2.94, 1.14, 21.42], [0.0, 0.95, 21.42], [0.0, 7.28, 21.55], [2.94, 3.12, 21.55], [2.94, 5.11, 21.69], [0.0, 5.3, 21.69], [5.88, 2.06, 23.03], [2.95, 8.25, 22.96], [4.42, 5.21, 23.02], [1.47, 5.22, 23.0], [1.32, 7.18, 23.04], [1.58, 3.22, 23.01], [4.58, 7.18, 23.05], [4.3, 3.22, 22.98], [0.02, 5.26, 24.41], [2.93, 5.09, 24.33], [2.93, 3.11, 24.4], [0.05, 7.23, 24.62], [0.06, 1.05, 24.77], [2.95, 1.14, 24.52], [2.96, 6.35, 25.84], [0.02, 4.02, 25.88], [1.64, 0.97, 25.95], [4.37, 0.97, 25.81], [4.24, 3.02, 25.78], [4.55, 7.42, 25.91], [1.66, 2.97, 26.0], [1.43, 7.46, 25.9], [3.18, 1.17, 27.28], [3.04, 3.45, 27.28], [3.16, 5.33, 27.5], [2.08, 1.15, 47.11], [1.72, 7.16, 46.06], [5.11, 2.39, 46.37], [2.96, 5.08, 46.62], [0.72, 3.55, 45.82], [0.16, 5.64, 45.85], [3.38, 7.75, 45.14], [3.75, 1.57, 45.17], [4.57, 6.17, 44.52], [2.11, 2.79, 44.5], [0.18, 0.05, 44.45], [5.14, 3.6, 43.76], [2.16, 5.68, 43.22], [1.63, 2.96, 42.47], [5.05, 6.43, 42.51], [3.14, 0.86, 42.51], [0.76, 7.75, 41.95], [0.3, 1.49, 41.77], [3.24, 3.62, 41.31], [3.7, 5.68, 41.11], [4.56, 2.12, 40.6], [2.11, 6.97, 40.54], [0.19, 4.26, 40.57], [5.13, 7.75, 39.89], [2.19, 1.52, 39.25], [1.61, 7.15, 38.54], [5.05, 2.29, 38.6], [3.13, 5.01, 38.57], [0.76, 3.59, 38.03], [0.3, 5.65, 37.84], [3.24, 7.78, 37.38], [3.7, 1.52, 37.19], [4.56, 6.28, 36.67], [2.11, 2.81, 36.62], [0.19, 0.1, 36.64], [5.13, 3.59, 35.97], [2.19, 5.68, 35.32], [1.61, 2.99, 34.61], [5.05, 6.46, 34.67], [3.13, 0.85, 34.65], [0.76, 7.75, 34.1], [0.3, 1.49, 33.91], [3.24, 3.62, 33.45], [3.69, 5.69, 33.28], [4.57, 2.13, 32.73], [2.07, 6.94, 32.7], [0.2, 4.25, 32.73], [5.09, 7.76, 32.04], [2.2, 1.43, 31.42], [1.52, 7.13, 30.69], [5.08, 2.29, 30.73], [3.16, 5.04, 30.78], [0.9, 3.54, 30.26], [0.33, 5.61, 30.0], [3.08, 7.63, 29.42], [3.73, 1.3, 29.36], [4.48, 6.15, 28.85], [2.38, 2.89, 28.95], [0.04, 8.32, 28.67], [5.39, 3.65, 28.18]], "relaxed_positions_A": [[2.95, 4.87, 6.65], [2.95, 3.18, 7.07], [2.94, 1.29, 7.03], [2.94, 6.18, 8.04], [5.88, 3.94, 8.65], [1.6, 0.92, 8.43], [4.28, 0.91, 8.43], [4.34, 2.92, 8.4], [4.46, 7.41, 8.35], [1.55, 2.93, 8.4], [1.43, 7.41, 8.35], [2.94, 1.16, 9.8], [0.0, 0.96, 9.54], [0.0, 7.22, 9.61], [2.94, 3.12, 9.88], [2.94, 5.07, 9.91], [0.0, 5.3, 9.92], [5.88, 2.03, 11.25], [2.94, 8.23, 11.32], [4.4, 5.24, 11.26], [1.49, 5.24, 11.26], [1.31, 7.18, 11.25], [1.58, 3.22, 11.28], [4.57, 7.18, 11.25], [4.31, 3.22, 11.28], [0.0, 5.3, 12.59], [2.94, 5.11, 12.59], [2.94, 3.12, 12.73], [0.0, 7.28, 12.73], [0.0, 0.95, 12.86], [2.94, 1.14, 12.86], [2.94, 6.24, 14.2], [0.0, 4.16, 14.2], [1.47, 1.04, 14.2], [4.41, 1.04, 14.2], [4.28, 3.03, 14.2], [4.55, 7.38, 14.2], [1.61, 3.03, 14.2], [1.34, 7.38, 14.2], [2.94, 1.14, 15.54], [0.0, 0.95, 15.54], [0.0, 7.28, 15.67], [2.94, 3.12, 15.67], [2.94, 5.11, 15.8], [0.0, 5.3, 15.8], [0.0, 2.08, 17.14], [2.94, 0.0, 17.14], [4.41, 5.2, 17.14], [1.47, 5.2, 17.14], [1.34, 7.19, 17.14], [1.61, 3.22, 17.14], [4.55, 7.19, 17.14], [4.28, 3.22, 17.14], [0.0, 5.3, 18.48], [2.94, 5.11, 18.48], [2.94, 3.12, 18.61], [0.0, 7.28, 18.61], [0.0, 0.95, 18.75], [2.94, 1.14, 18.75], [2.94, 6.24, 20.08], [0.0, 4.16, 20.08], [1.47, 1.04, 20.08], [4.41, 1.04, 20.08], [4.28, 3.03, 20.08], [4.55, 7.38, 20.08], [1.61, 3.03, 20.08], [1.34, 7.38, 20.08], [2.94, 1.14, 21.42], [0.0, 0.95, 21.42], [0.0, 7.28, 21.55], [2.94, 3.12, 21.55], [2.94, 5.11, 21.69], [0.0, 5.3, 21.69], [5.88, 2.06, 23.04], [2.95, 8.25, 22.97], [4.42, 5.21, 23.02], [1.47, 5.21, 23.01], [1.32, 7.18, 23.03], [1.59, 3.21, 23.01], [4.58, 7.18, 23.04], [4.29, 3.22, 22.98], [0.02, 5.26, 24.4], [2.93, 5.09, 24.33], [2.93, 3.1, 24.4], [0.05, 7.24, 24.62], [0.07, 1.04, 24.77], [2.95, 1.13, 24.53], [2.96, 6.34, 25.84], [0.02, 4.02, 25.88], [1.64, 0.97, 25.97], [4.38, 0.97, 25.82], [4.25, 3.02, 25.78], [4.56, 7.42, 25.91], [1.66, 2.98, 25.99], [1.44, 7.46, 25.89], [3.19, 1.18, 27.28], [3.04, 3.45, 27.28], [3.16, 5.33, 27.51], [2.07, 1.16, 47.11], [1.71, 7.16, 46.06], [5.1, 2.4, 46.37], [2.96, 5.09, 46.62], [0.71, 3.56, 45.82], [0.15, 5.65, 45.85], [3.38, 7.76, 45.14], [3.74, 1.58, 45.17], [4.56, 6.18, 44.52], [2.1, 2.8, 44.5], [0.17, 0.05, 44.45], [5.13, 3.61, 43.77], [2.16, 5.68, 43.22], [1.62, 2.97, 42.47], [5.04, 6.44, 42.51], [3.13, 0.87, 42.51], [0.75, 7.76, 41.96], [0.29, 1.5, 41.77], [3.23, 3.62, 41.31], [3.69, 5.69, 41.11], [4.55, 2.13, 40.6], [2.1, 6.98, 40.54], [0.18, 4.27, 40.57], [5.13, 7.76, 39.89], [2.18, 1.53, 39.25], [1.61, 7.16, 38.54], [5.05, 2.3, 38.6], [3.12, 5.02, 38.57], [0.75, 3.6, 38.03], [0.29, 5.66, 37.84], [3.23, 7.79, 37.38], [3.69, 1.52, 37.19], [4.55, 6.29, 36.68], [2.1, 2.82, 36.62], [0.18, 0.1, 36.64], [5.13, 3.6, 35.97], [2.18, 5.69, 35.32], [1.61, 3.0, 34.62], [5.05, 6.46, 34.67], [3.12, 0.86, 34.65], [0.75, 7.76, 34.1], [0.29, 1.5, 33.91], [3.23, 3.62, 33.45], [3.68, 5.69, 33.28], [4.56, 2.13, 32.72], [2.06, 6.95, 32.7], [0.19, 4.26, 32.73], [5.09, 7.76, 32.03], [2.19, 1.44, 31.42], [1.53, 7.14, 30.69], [5.07, 2.31, 30.72], [3.16, 5.04, 30.78], [0.89, 3.55, 30.25], [0.33, 5.63, 29.99], [3.1, 7.65, 29.44], [3.72, 1.31, 29.35], [4.49, 6.16, 28.83], [2.36, 2.9, 28.95], [0.05, 8.34, 28.64], [5.38, 3.69, 28.17]], "largest_force_eV_per_A": 0.076}, "notes_on_the_results": {"warnings": ["ZnGa₂O₄'s bare levels, and so the dipole, are those of its partly filled plane, and may be far from a real surface's. So may the line-up, where the crystals hardly bond."]}, "run_times": ["structure search with the learned potential PET-MAD and D3 (158 atoms): 439 s on 16 vCPUs (AMD EPYC).", "r²SCAN+rVV10 potentials and edges of a bulk crystal in our DFT code, 2 runs (12 to 14 atoms): 4 to 5 s each on 16 vCPUs (AMD EPYC).", "HSE06 band edges of a bulk crystal in our DFT code, 2 runs (12 to 14 atoms): 12 to 18 s each on 16 vCPUs (AMD EPYC, Intel Xeon).", "r²SCAN+rVV10 relaxation of a slab in our DFT code, 3 runs (60 to 158 atoms): 31 to 244 s each on 16 vCPUs (AMD EPYC).", "r²SCAN+rVV10 single point of a slab in our DFT code, 3 runs (60 to 158 atoms): 30 to 181 s each on 16 vCPUs (AMD EPYC)."]}